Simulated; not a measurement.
{"formula": "Fr2TmAgCl6", "space_group": "Fm-3m", "property": "Bader charges", "method": {"name": "r²SCAN+rVV10, with Bader's analysis of the density", "program": "our DFT code", "known_error": "In our tests on ten compounds of lanthanides with 4f in the core, our DFT code's charge on the lanthanide was 0.03 to 0.08 e higher than VASP's, and no other element's differed by more."}, "notes": ["A Bader charge is not an oxidation state: in a salt it's usually smaller, and in an alloy it also counts how the atoms share the space.", "Our own script averages the atoms' charges, and gives any maximum of the density on a bond between two like atoms of a non-metal or metalloid to those atoms.", "The values leave out spin–orbit coupling.", "The remaining notes are on the crystal's structure and ground state.", "Nearly all the compounds of Fr from which the hull is built are copies of like elements' compounds, so a missing competing phase is likelier than usual.", "Tm is calculated as trivalent, with its 4f electrons held in the core, so their moment and levels are left out. Its PAW file is pslibrary's, regenerated with an added f projector that was set by agreement with VASP.", "Tm's empty 4f level may really lie below the conduction band, and narrow the gap.", "r²SCAN+rVV10 puts Cu's and Ag's filled d levels too high, so such a compound's gap is typically 1 to 2 eV too narrow, and can close.", "The ground state's values with spin–orbit coupling are our DFT code's without it, plus the changes that VASP finds in r²SCAN, since our DFT code can't add it with our PAW files that hold 4f electrons in the core."], "values": {"mean_charges_e": {"Fr": 0.89, "Ag": 0.65, "Tm": 2.11, "Cl": -0.76}, "mean_basin_volumes_Å3": {"Fr": 41.0, "Ag": 18.8, "Tm": 13.6, "Cl": 30.6}}, "structure": {"cell": {"a": 10.606}, "sites": [["Fr", "8c", 0.25, 0.25, 0.25], ["Ag", "4a", 0, 0, 0], ["Tm", "4b", 0.5, 0.5, 0.5], ["Cl", "24e", 0.2565, 0, 0]], "relaxed_in": "r²SCAN+rVV10", "starting_structure": "a guess, made by putting other elements into another crystal's structure, with its cell estimated from like compounds, by learned potentials and a fit to DFT's volumes"}, "ground_state": {"method": "r²SCAN+rVV10", "program": "our DFT code", "energy_above_hull_meV_per_atom": 0, "magnetic_order_without_4f_moments": "none"}, "run_times": {"this_property": ["Our DFT code, r²SCAN+rVV10 single point with Bader charges (10 atoms, 5×5×5 k-mesh): 30 s on 4 vCPUs (Intel Xeon)."]}}